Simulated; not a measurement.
{"formula": "La2RhPt9", "space_group": "Cmmm", "property": "orbital make-up of the electronic states", "method": {"name": "r²SCAN, with Löwdin's projections of the states", "program": "our DFT code", "known_error": "In our tests on 61 crystals, our DFT code and VASP agreed within 0.05 eV on a centre and 1 point on a share nine times in ten, but another choice of orbitals often changes a share by 10 to 60% of itself, and typically moves a centre by 0.1 eV, or by 0.3 for an early metal's d and 0.7 for a metal's p."}, "notes": ["Our DFT code projects the states on free atoms' orbitals, made orthogonal by Löwdin's method, and our own script averages over energy, so counts and shares are approximate.", "A shell's centre is the mean energy of the middle 80% of its filled states, over all its element's atoms, and its marks are the means around their 10% and 90% points. Its count includes its share of the bonds, so a formally empty shell has one too.", "Energies are from the Fermi level, and states are counted down to −12 eV, or −17 for La 5d. A shell may have gaps between its marks, so its centre is a mean and needn't be a level. Weight in a distant band can pull a mark far out, and the centre too.", "Densities of states are of both spins, and are converged to about 5%, except beside narrow peaks and in dips. Those at the Fermi level are averaged over about 0.1 eV, so beside a steep edge they take in its tail.", "The rest of the states lies in shells that aren't named, such as most elements' outer s, or in no orbital, as between the atoms. Most metals' empty p shells aren't projected on, so their neighbours' counts and shares take in part of that weight.", "The d shell of La is wide enough to take in part of the neighbours' states, so its weight in the filled states and at the Fermi level can be too high.", "The f shell of La is empty in the free atom, so its count is mixed in from other states, and its weight in the filled states and at the Fermi level depends much on the projection.", "These states are calculated without spin–orbit coupling, which would split Pt 5d."], "structure": {"cell": {"a": 5.423, "b": 9.35, "c": 8.77}, "sites": [["La", "4k", 0, 0, 0.2473], ["Rh", "2b", 0.5, 0, 0], ["Pt", "2c", 0.5, 0, 0.5], ["Pt", "4e", 0.25, 0.25, 0], ["Pt", "4f", 0.25, 0.25, 0.5], ["Pt", "8n", 0, 0.3353, 0.2485]], "relaxed_in": "r²SCAN", "starting_structure": "a guess, made by putting other elements into another crystal's structure, and relaxing or resizing it with learned potentials"}, "values": {"filled_shells": {"La 5d": {"electrons_per_atom": 2.0, "centre_eV": -3.31, "lower_mark_eV": -6.1, "upper_mark_eV": -1.0}, "La 4f": {"electrons_per_atom": 0.2, "centre_eV": -2.14, "lower_mark_eV": -4.9, "upper_mark_eV": -0.4}, "Rh 4d": {"electrons_per_atom": 8.2, "centre_eV": -2.39, "lower_mark_eV": -5.1, "upper_mark_eV": -0.6}, "Pt 5d": {"electrons_per_atom": 8.9, "centre_eV": -3.38, "lower_mark_eV": -5.7, "upper_mark_eV": -1.1}}, "states_at_the_fermi_level_per_eV_per_atom": 0.7, "mean_states_per_eV_per_atom_in_ranges_from_the_fermi_level": {"−1.5 to 0 eV": 1.02, "−0.3 to 0 eV": 0.51, "0 to 0.3 eV": 0.67, "0 to 1.5 eV": 0.48}, "shares_at_the_fermi_level_percent": {"Pt 5d": 65, "Rh 4d": 15, "La 5d": 5, "La 4f": 1, "the rest": 14}, "states_at_the_fermi_level_per_eV_per_atom_of_its_element": {"La 5d": 0.21, "La 4f": 0.058, "Rh 4d": 1.27, "Pt 5d": 0.6}}, "ground_state": {"method": "r²SCAN", "program": "our DFT code", "energy_above_hull_meV_per_atom": 0, "magnetic_order": "none"}, "notes_on_the_results": {"notes": ["Within 1.5 eV of the Fermi level the density of states, per eV and atom and averaged over about 0.1 eV, is highest (1.72) at −1.40 eV. Within 1.5 eV of the Fermi level it is lowest (0.21) at +1.05 eV."]}, "run_times": {"this_property": ["Our DFT code, r²SCAN single point with density of states (12 atoms, 256 k-points, 1,568-point k-mesh for the density of states): 52 s on 16 vCPUs (AMD EPYC)."]}}